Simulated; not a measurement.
{"material": "Pm-3m NdHg(100) on Fd-3m ZnGa₂O₄(100)", "family": "metals on semiconductors and insulators", "design": {"substrate": "ZnGa2O4", "film": "NdHg", "fit": 1}, "method": "One abrupt interface between two stoichiometric slabs in vacuum, at 0 K, with the film strained to the substrate. Indices are on the axes of each space group's standard setting. Each crystal was relaxed beforehand in r²SCAN+rVV10 in VASP. The learned potential PET-MAD ranked its faces and endings, and with D3 chose the arrangement, and but for magnetic metals and some other magnets set the film's thinning and inner displacements and each slab's far face, which DFT holds as they are. r²SCAN+rVV10 in our DFT code (PAW, 480 eV, dipole correction) relaxed up to 6 Å on each side of the interface, and the same atoms of each slab alone, for up to three pairs of endings. The values are those of the pair with the highest work of separation less the cost of its two cuts, which is the potential's less what the bare slabs gain in DFT. That pair's bare substrate is then looked up in a table, made once beforehand, of the slabs that this library's calculations relaxed for the same cut of that face. The lowest in the same cell and on the same k-mesh is taken, unless one on another mesh, or in a smaller cell that tiles this one, is clearly lower. Any with more paired anions is passed over. The table's slab is run as it stands, in this cell and on this k-mesh, and here it's 0.38 J/m² lower than the search's own. So the work of separation, the substrate's bare levels and the dipole are that slab's. The bare film is the search's own, and may not be its lowest. The field that carries the joined cell's band edges to the interface is still fitted with the search's own slab. Band edges are those of the unstrained bulk crystals in HSE06, plus any spin–orbit shift, lined up by the atoms' potentials in each slab's middle, and followed to the interface along any field there. The spin–orbit shifts of ZnGa₂O₄ are from r²SCAN in VASP. For ZnGa₂O₄, VASP's first run ended with a residual of over 0.02 in its density, so the shifts are a second's, which left the kinetic energy's density unmixed.", "check_against_measurements": {"summary": "The barriers were compared with published measurements on 249 pairs, whatever face was measured and with a pair's two barriers related by its measured gap, and were 0.45 eV off for electrons and 0.53 for holes (root mean square), with the largest misses on wide gaps. Their differences between two substrates under one metal beat predicting none, though for electrons only narrowly without the gaps of over 5 eV, but those between two metals on one substrate didn't: they were 0.44 eV off against 0.38, though 70% of those measured at 0.2 eV or more had the right sign. The works were compared with those of 62 pairs, mostly from liquid drops on ceramics or glass and then raised by 28% (the median by which the solid metals' calculated surface energies exceed their liquids' measured surface tensions), and were 0.76 J/m² too high on average, most of all on nitrides, SiC and diamond, and their differences were worse than predicting none (1.04 against 0.54 J/m²). The dipole is unchecked. Where two metals' barriers were calculated to differ by 0.65 eV or more, the measured difference was typically a third of that, so a ranking of metals is the calculation's, and may not hold in real contacts. The 25 electron barriers that were calculated at 0.6 eV or less, with 1.5 eV or more for holes, were 0.5 eV too low on average. About a fifth of the library was added after this comparison: most of its magnets, ordered alloys and semimetals, every crystal of over 24 atoms, and those with Pr, Nd or a noble gas. Eleven electron barriers with those metals, seven of them Cr's, were then 0.77 eV off, or 0.43 without Cr on BN, which was 2.2 eV too low. Three more were stopped unfinished.", "properties": {"electron barrier": {"bar": "missed, with an error in a change of substrate of 0.63 eV, against a bar of 0.40 and 1.31 for predicting no change", "least_change_taken_as_resolved": "0.65 eV"}, "hole barrier": {"bar": "missed, with an error in a change of substrate of 0.80 eV, against a bar of 0.40 and 1.71 for predicting no change", "least_change_taken_as_resolved": "0.8 eV"}}, "failed": {"a barrier's change between two metals on one substrate": "an error of 0.44 eV, against a bar of 0.40 and 0.38 for predicting no change", "work of separation": "an error in a change of 1.04 J/m², against a bar of 0.45 and 0.54 for predicting no change"}}, "known_limit": "Against measurements of liquid metals on crystals with a gap, this method's works of separation did worse than predicting no change. They are those of ideal, clean faces, and can be many times the measured ones, above all on diamond, SiC and nitrides. Our DFT code often warns that a k-mesh, which is shifted off Γ, lacks the crystal's symmetry. For 107 bulk crystals with that warning, the HSE06 gaps were within 0.1 eV of VASP's. Its effect on the slabs is untested.", "warnings": ["The 4f electrons of Nd are held in the core, as for a trivalent atom, by pslibrary's PAW files with an added f projector that was set by agreement with VASP.", "Nothing tests how far the two crystals would react in time, or whether this interface could be grown. Other faces, endings or oxygen contents can give very different values."], "caution": "Some of these results are doubtful; see the notes after them.", "substrate": {"formula": "ZnGa2O4", "space_group": "Fd-3m", "lattice_lengths_A": [8.322, 8.322, 8.322], "face": "(100)", "cells_in_the_ending": 1, "outer_planes_before_relaxing": "GaO₂, Zn at 1.1 Å, Ga₂O₄ at 2.2 Å (the cut goes through a plane of Ga₂O₄, and leaves it partly filled, with GaO₂)", "on_the_relaxed_bare_face": "each element's outermost atom lies at a depth of 0.0 Å for O, 1.1 Å for Ga and 1.4 Å for Zn", "hse06_gap_eV": 4.41, "r2scan_rvv10_gap_without_spin_orbit_coupling_eV": 3.2, "spin_orbit_coupling_included": true, "bare_ionisation_energy_eV": 8.93, "bare_electron_affinity_eV": 4.51}, "film": {"formula": "NdHg", "space_group": "Pm-3m", "lattice_lengths_A": [3.8, 3.8, 3.8], "face": "(100)", "cells_in_the_ending": 1, "outer_planes_before_relaxing": "Nd, Hg at 1.9 Å", "on_the_relaxed_bare_face": "each element's outermost atom lies at a depth of 0.0 Å for Nd and 1.7 Å for Hg", "note": "The lattice lengths are the unstrained crystal's, and the bare levels the strained film's.", "bare_work_function_eV": 3.25}, "fit": "5 cells of NdHg(100) on 2 of ZnGa₂O₄(100), with [02-1] along [001], in 69.3 Å² and 166 atoms; the film is strained by −2.1% and −2.1% in the plane and +3.6% along its normal", "values": {"electron_barrier_eV": 0.24, "hole_barrier_eV": 4.18, "work_of_separation_J_per_m2": 3.29, "shortest_distance_across_A": 2.21, "interface_dipole_eV": -1.49}, "standard_errors": {"electron_barrier_eV": 0.22, "hole_barrier_eV": 0.22, "work_of_separation_J_per_m2": 0.15, "shortest_distance_across_A": 0.01, "interface_dipole_eV": 0.32}, "definitions": {"electron_barrier_eV": "The substrate's conduction edge less the Fermi level.", "hole_barrier_eV": "The Fermi level less the substrate's valence edge.", "work_of_separation_J_per_m2": "The energy to part the interface into two relaxed slabs, with the film still strained.", "shortest_distance_across_A": "The shortest distance between an atom of the substrate and one of the film.", "interface_dipole_eV": "How far joining raises the film's levels against the substrate's, from where a common vacuum level puts them.", "standard_errors": "Rough allowances for tied endings or joined cells, a field in a slab, charge in r²SCAN's bands or a semimetal's gap on the k-mesh. They aren't statistical, and leave out the method's own error."}, "search": ["the learned potential PET-MAD, with D3's dispersion, relaxed 48 placings of 4 pairs of endings, and has a work of separation of 3.83 J/m² for this one, against its own bare slabs", "ZnGa₂O₄ ends, before relaxing and in one cell of its face, in GaO₂, Zn at 1.1 Å, Ga₂O₄ at 2.2 Å (the cut goes through a plane of Ga₂O₄, and leaves it partly filled, with GaO₂)", "NdHg ends, before relaxing and in one cell of its face, in Nd, Hg at 1.9 Å", "the potential has no spin, and was given La in place of Nd"], "other_endings": ["with ZnGa₂O₄ ending in another arrangement of the same planes, the search's own cells rank 0.11 J/m² behind in the same DFT, and that pair was taken no further", "another pair of endings ties with the first, in this ranking or in the potential's alone, so its values could have come first"], "bonding": "shortest distance across 2.21 Å (Nd–O, the film's atom first); contacts within 1.17 times their covalent radii and 0.7 Å of both atoms' shortest: Nd–O 15.9 per nm² at 2.21–2.78 Å, Hg–Ga 1.4 per nm² at 2.74 Å, Nd–Ga 5.8 per nm² at 2.88–3.02 Å", "structure": {"cell_A": [[5.885, 5.885, 0.0], [-5.885, 5.885, 0.0], [0.0, 0.0, 48.0]], "symbols": "O Ga O Zn O O Ga Ga O O Zn O O Ga Ga O O Zn O O Ga Ga O O Zn O O Ga Ga O O Zn O O Ga Ga O O Zn O O Ga Ga O O Zn O O Ga Ga O O Zn O O Ga Ga O O Zn O Ga O O Ga O Zn O O Ga Ga O O Zn O O Ga Ga O O Zn O O Ga Ga O O Zn O O Ga Ga O O Zn O O Ga Ga O O Zn O O Ga Ga O O Zn O O Ga Ga O O Zn O O Ga Ga O O Zn O Ga O Hg Nd Hg Nd Hg Nd Hg Nd Hg Nd Hg Nd Hg Nd Hg Nd Hg Nd Hg Nd Hg Nd Hg Nd Hg Nd Hg Nd Hg Nd Hg Nd Hg Nd Hg Nd Hg Nd Hg Nd", "substrate_atoms": 126, "positions_from_the_learned_potential_A": [[1.33, 3.34, 6.53], [-0.07, 4.23, 7.0], [-1.48, 5.25, 6.92], [2.41, 2.98, 8.0], [-0.05, 1.24, 8.85], [0.04, 4.49, 8.93], [-1.54, 5.88, 8.72], [-4.55, 5.91, 9.16], [2.82, 4.59, 9.07], [-3.04, 7.22, 8.93], [-0.01, 2.82, 10.0], [-4.29, 5.92, 11.04], [-1.64, 5.89, 10.88], [-2.92, 7.36, 11.03], [2.95, 4.43, 11.03], [-1.61, 8.83, 11.11], [1.62, 2.93, 11.11], [5.8, 5.88, 12.07], [2.94, 4.28, 13.01], [-2.94, 7.49, 13.01], [1.47, 2.94, 13.1], [-1.47, 8.83, 13.1], [0.0, 1.61, 13.2], [-0.0, 4.28, 13.2], [-2.94, 5.88, 14.14], [-1.34, 8.83, 15.09], [1.34, 2.94, 15.09], [-0.0, 4.41, 15.18], [0.0, 1.47, 15.18], [-4.55, 5.88, 15.28], [-1.34, 5.88, 15.28], [-2.94, 8.83, 16.22], [-0.0, 1.34, 17.17], [-0.0, 4.55, 17.17], [-1.47, 5.88, 17.26], [-4.41, 5.88, 17.26], [2.94, 4.55, 17.36], [-2.94, 7.22, 17.36], [0.0, 2.94, 18.3], [-4.28, 5.88, 19.25], [-1.61, 5.88, 19.25], [-2.94, 7.36, 19.35], [2.94, 4.41, 19.35], [-1.61, 8.83, 19.44], [1.61, 2.94, 19.44], [-0.0, 11.7, 20.33], [2.94, 4.3, 21.38], [-2.94, 7.51, 21.33], [1.47, 2.95, 21.38], [-1.47, 8.86, 21.4], [-0.02, 1.59, 21.45], [0.0, 4.27, 21.57], [-3.04, 5.89, 22.37], [-1.31, 8.73, 23.42], [1.34, 2.86, 23.37], [0.09, 4.37, 23.56], [0.03, 1.34, 23.33], [-4.57, 5.88, 23.6], [-1.37, 5.8, 23.53], [-2.91, 8.76, 24.49], [-0.08, 4.45, 25.58], [1.69, 3.74, 26.35], [-1.48, 6.96, 26.02], [1.33, 9.23, 6.53], [-0.07, 10.11, 7.0], [4.41, 5.25, 6.92], [2.41, 8.87, 8.0], [-0.05, 7.13, 8.85], [0.04, 10.37, 8.93], [4.34, 5.88, 8.72], [1.34, 5.91, 9.16], [-3.06, 4.59, 9.07], [2.85, 7.22, 8.93], [-0.01, 8.7, 10.0], [1.6, 5.92, 11.04], [4.25, 5.89, 10.88], [2.97, 7.36, 11.03], [-2.93, 4.43, 11.03], [-1.61, 2.94, 11.11], [1.62, 8.81, 11.11], [-0.08, 5.88, 12.07], [-2.94, 4.28, 13.01], [2.94, 7.49, 13.01], [1.47, 8.83, 13.1], [-1.47, 2.94, 13.1], [-0.0, 7.49, 13.2], [-0.0, 10.16, 13.2], [2.94, 5.88, 14.14], [-1.34, 2.94, 15.09], [1.34, 8.83, 15.09], [-0.0, 10.3, 15.18], [0.0, 7.36, 15.18], [1.34, 5.88, 15.28], [4.55, 5.88, 15.28], [2.94, 8.83, 16.22], [0.0, 7.22, 17.17], [-0.0, 10.43, 17.17], [4.41, 5.88, 17.26], [1.47, 5.88, 17.26], [-2.94, 4.55, 17.36], [2.94, 7.22, 17.36], [0.0, 8.83, 18.3], [1.61, 5.88, 19.25], [4.28, 5.88, 19.25], [2.94, 7.36, 19.35], [-2.94, 4.41, 19.35], [-1.61, 2.94, 19.44], [1.61, 8.83, 19.44], [0.0, 5.82, 20.33], [-2.94, 4.25, 21.35], [2.94, 7.49, 21.37], [1.47, 8.82, 21.39], [-1.46, 2.94, 21.4], [-0.01, 7.48, 21.44], [0.0, 10.15, 21.58], [2.91, 5.9, 22.54], [-1.26, 2.84, 23.48], [1.32, 8.74, 23.43], [0.08, 10.26, 23.62], [-0.04, 7.25, 23.3], [1.27, 5.93, 23.75], [4.55, 5.87, 23.75], [-2.94, 3.01, 24.46], [0.02, 10.09, 25.59], [-2.15, 5.37, 25.24], [2.81, 7.74, 26.15], [1.61, 4.06, 41.47], [0.43, 6.42, 39.57], [1.61, 4.07, 37.51], [0.43, 6.43, 35.42], [1.6, 4.07, 33.45], [0.35, 6.47, 31.23], [1.5, 4.28, 29.1], [0.71, 6.55, 26.61], [-0.74, 8.77, 41.47], [3.96, 5.24, 39.57], [-0.74, 8.78, 37.51], [3.96, 5.25, 35.42], [-0.75, 8.78, 33.45], [3.86, 5.13, 31.27], [-0.64, 8.89, 29.3], [4.12, 5.51, 26.1], [0.43, 0.53, 41.47], [-0.74, 2.89, 39.57], [0.43, 0.54, 37.51], [-0.75, 2.9, 35.42], [0.43, 0.54, 33.45], [-0.59, 2.82, 31.3], [0.06, 0.41, 28.97], [-1.05, 2.89, 27.13], [-1.92, 5.24, 41.47], [-3.1, 7.6, 39.57], [-1.92, 5.25, 37.51], [-3.1, 7.6, 35.42], [-1.93, 5.25, 33.45], [-3.17, 7.61, 31.39], [-1.8, 5.06, 29.31], [-2.94, 7.48, 27.71], [2.79, 7.59, 41.47], [1.61, 9.95, 39.57], [2.79, 7.6, 37.51], [1.6, 9.96, 35.42], [2.78, 7.6, 33.45], [1.67, 10.07, 31.31], [2.8, 7.59, 29.52], [1.53, 9.9, 27.2]], "relaxed_positions_A": [[1.33, 3.34, 6.53], [-0.07, 4.23, 7.0], [-1.48, 5.25, 6.92], [2.41, 2.98, 8.0], [-0.05, 1.24, 8.85], [0.04, 4.49, 8.93], [-1.54, 5.88, 8.72], [-4.55, 5.91, 9.16], [2.82, 4.59, 9.07], [-3.04, 7.22, 8.93], [-0.01, 2.82, 10.0], [-4.29, 5.92, 11.04], [-1.64, 5.89, 10.88], [-2.92, 7.36, 11.03], [2.95, 4.43, 11.03], [-1.61, 8.83, 11.11], [1.62, 2.93, 11.11], [5.8, 5.88, 12.07], [2.94, 4.28, 13.01], [-2.94, 7.49, 13.01], [1.47, 2.94, 13.1], [-1.47, 8.83, 13.1], [0.0, 1.61, 13.2], [0.0, 4.28, 13.2], [-2.94, 5.88, 14.14], [-1.34, 8.83, 15.09], [1.34, 2.94, 15.09], [0.0, 4.41, 15.18], [0.0, 1.47, 15.18], [-4.55, 5.88, 15.28], [-1.34, 5.88, 15.28], [-2.94, 8.83, 16.22], [0.0, 1.34, 17.17], [0.0, 4.55, 17.17], [-1.47, 5.88, 17.26], [-4.41, 5.88, 17.26], [2.94, 4.55, 17.36], [-2.94, 7.22, 17.36], [0.0, 2.94, 18.3], [-4.28, 5.88, 19.25], [-1.61, 5.88, 19.25], [-2.94, 7.36, 19.35], [2.94, 4.41, 19.35], [-1.61, 8.83, 19.44], [1.61, 2.94, 19.44], [-0.0, 11.71, 20.38], [2.94, 4.3, 21.35], [-2.94, 7.5, 21.31], [1.47, 2.95, 21.41], [-1.48, 8.86, 21.42], [-0.02, 1.59, 21.44], [0.01, 4.26, 21.54], [-3.02, 5.88, 22.42], [-1.32, 8.73, 23.4], [1.34, 2.87, 23.37], [0.09, 4.39, 23.58], [0.03, 1.36, 23.34], [-4.59, 5.88, 23.55], [-1.37, 5.79, 23.52], [-2.88, 8.73, 24.56], [-0.1, 4.48, 25.57], [1.75, 3.86, 26.35], [-1.37, 7.03, 25.89], [1.33, 9.23, 6.53], [-0.07, 10.11, 7.0], [4.41, 5.25, 6.92], [2.41, 8.87, 8.0], [-0.05, 7.13, 8.85], [0.04, 10.37, 8.93], [4.34, 5.88, 8.72], [1.34, 5.91, 9.16], [-3.06, 4.59, 9.07], [2.85, 7.22, 8.93], [-0.01, 8.7, 10.0], [1.6, 5.92, 11.04], [4.25, 5.89, 10.88], [2.97, 7.36, 11.03], [-2.93, 4.43, 11.03], [-1.61, 2.94, 11.11], [1.62, 8.81, 11.11], [-0.08, 5.88, 12.07], [-2.94, 4.28, 13.01], [2.94, 7.49, 13.01], [1.47, 8.83, 13.1], [-1.47, 2.94, 13.1], [0.0, 7.49, 13.2], [0.0, 10.16, 13.2], [2.94, 5.88, 14.14], [-1.34, 2.94, 15.09], [1.34, 8.83, 15.09], [0.0, 10.3, 15.18], [0.0, 7.36, 15.18], [1.34, 5.88, 15.28], [4.55, 5.88, 15.28], [2.94, 8.83, 16.22], [0.0, 7.22, 17.17], [0.0, 10.43, 17.17], [4.41, 5.88, 17.26], [1.47, 5.88, 17.26], [-2.94, 4.55, 17.36], [2.94, 7.22, 17.36], [0.0, 8.83, 18.3], [1.61, 5.88, 19.25], [4.28, 5.88, 19.25], [2.94, 7.36, 19.35], [-2.94, 4.41, 19.35], [-1.61, 2.94, 19.44], [1.61, 8.83, 19.44], [-0.0, 5.84, 20.37], [-2.94, 4.25, 21.33], [2.94, 7.48, 21.34], [1.46, 8.82, 21.42], [-1.47, 2.94, 21.43], [-0.01, 7.48, 21.45], [-0.0, 10.14, 21.56], [2.9, 5.91, 22.55], [-1.27, 2.85, 23.45], [1.32, 8.74, 23.42], [0.07, 10.27, 23.65], [-0.06, 7.25, 23.35], [1.26, 5.94, 23.69], [4.54, 5.89, 23.72], [-2.94, 3.02, 24.5], [-0.02, 10.11, 25.55], [-2.04, 5.35, 25.33], [2.83, 7.75, 26.14], [1.64, 4.03, 41.03], [0.46, 6.39, 39.12], [1.64, 4.04, 37.07], [0.46, 6.39, 34.98], [1.64, 4.04, 33.01], [0.43, 6.4, 31.08], [1.38, 4.15, 29.06], [0.76, 6.59, 26.72], [-0.71, 8.74, 41.03], [4.0, 5.21, 39.12], [-0.71, 8.75, 37.07], [3.99, 5.22, 34.98], [-0.72, 8.75, 33.01], [3.94, 5.1, 30.83], [-0.56, 8.73, 29.21], [4.13, 5.61, 26.04], [0.47, 0.5, 41.03], [-0.71, 2.86, 39.12], [0.47, 0.51, 37.07], [-0.72, 2.86, 34.98], [0.46, 0.51, 33.01], [-0.67, 2.76, 31.15], [0.11, 0.46, 28.8], [-1.01, 2.94, 27.16], [-1.89, 5.21, 41.03], [-3.07, 7.56, 39.12], [-1.89, 5.22, 37.07], [-3.07, 7.57, 34.98], [-1.89, 5.22, 33.01], [-3.11, 7.63, 31.2], [-1.81, 5.08, 29.23], [-2.88, 7.47, 27.57], [2.82, 7.56, 41.03], [1.64, 9.92, 39.12], [2.82, 7.57, 37.07], [1.64, 9.93, 34.98], [2.81, 7.57, 33.01], [1.65, 10.07, 31.08], [2.8, 7.62, 29.42], [1.5, 9.97, 27.15]], "largest_force_eV_per_A": 0.04}, "notes_on_the_results": {"warnings": ["ZnGa₂O₄'s bare levels, and so the dipole, are those of its partly filled plane, and may be far from a real surface's. So may the line-up, where the crystals hardly bond.", "The Fermi level has reached r²SCAN's own conduction band, whose carriers hold it back, so the barriers are less sure. The edges are read just behind the relaxed atoms.", "The joined cell has rearranged, moving an atom of Ga in ZnGa₂O₄ by 2.5 Å, and another search could end elsewhere.", "The crystals have begun to react or mix, and the values include that. These atoms have lost at least half of their shortest bonds to their own crystal, and are bonded to the other: 1 Ga of ZnGa₂O₄ (from O to Hg), 1 O of ZnGa₂O₄ (from Zn to Nd) and 1 O of ZnGa₂O₄ (from Ga to Nd).", "Alone, the slab of ZnGa₂O₄ has rearranged, moving an atom of O by 2.9 Å. Its bare levels are that slab's, and the work is measured against it.", "The method joins the film to the table's slab again only where under 0.5 J/m² of work is left, so this joined cell is the search's own, and may not be the lowest. A lower one would have a higher work, and could have another line-up and dipole.", "The comparison with measurements had each search's own bare slabs and joined cell, so it doesn't test a work that is found this way."]}, "run_times": ["structure search with the learned potential PET-MAD and D3 (166 atoms): 425 s on 16 vCPUs (Intel Xeon).", "r²SCAN+rVV10 potentials and edges of a bulk crystal in our DFT code (14 atoms): 4 s on 16 vCPUs (AMD EPYC).", "HSE06 band edges of a bulk crystal in our DFT code (14 atoms): 18 s on 16 vCPUs (Intel Xeon).", "r²SCAN+rVV10 relaxation of a slab in our DFT code, 5 runs (40 to 166 atoms): 67 to 1,209 s each on 16 vCPUs (AMD EPYC, Intel Xeon).", "r²SCAN+rVV10 single point of a slab in our DFT code, 5 runs (40 to 166 atoms): 63 to 565 s each on 16 vCPUs (AMD EPYC, Intel Xeon).", "r²SCAN+rVV10 single point of the table's slab in our DFT code (126 atoms): 497 s on 16 vCPUs (Intel Xeon).", "HSE06 band edges of ZnGa₂O₄, at listed points and over the zone, in our DFT code (14 atoms): 19 s on 16 vCPUs (AMD EPYC)."]}